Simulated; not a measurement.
{"subject": "a clean grain boundary", "material": "WSi2 (C11b)", "boundary": "(221)[1-10] symmetric tilt boundary", "method": "Plane-wave PAW DFT in our DFT code, at 0 K, without vibrations or spin–orbit coupling. The cell is a periodic bicrystal of 138 atoms, with two equivalent boundaries about 13 Å apart. r²SCAN relaxed its atoms (to 0.01 eV/Å, from a shaken start in place of the program's test for saddles) and its third vector, with the other two held at r²SCAN's bulk lattice. The boundary's energy is the bicrystal's excess over the perfect crystal, on the same k-points in the plane. The work of separation is the energy to part one boundary into two faces in the same repeat, so it has no plastic work and no larger reconstruction. The faces are as the cut leaves them, and may keep part of the boundary. r²SCAN relaxed the faces on a coarser mesh, and their energy is on the bicrystal's. The values in PBEsol and RPBE are single points on r²SCAN's structures, scaled evenly to each method's own bulk volume. The bicrystal's mesh has 56 k-points, a Gaussian smearing of 0.15 eV is extrapolated to none, and the smooth cutoff's middle is 450 eV in r²SCAN, 450 eV in PBEsol and 450 eV in RPBE. The search for lower electronic states was on for these energies.", "search": "Potentials only proposed the structures. 825 trials, many with annealing, varied the grains' slide and the boundary's number of atoms, in one coincidence cell alone, at the crystal's own composition. Most ran on the learned potential NEP89, and the learned potential PET-MAD ranked the best. The first two searches, which were independent, ended on the same energy. r²SCAN relaxed 3 candidates, and this is the lowest that ended soundly, or the simplest within 0.003 J/m² plus 0.7% of it. The cut is the weakest that the potential found among 111 flat and wavy ones, with the two weakest compared in r²SCAN.", "lab_check": "Our energies of conducting compounds' boundaries have no lab check, as we found no usable measurement.", "our_tests": "These are of samples from all our crystals. Of 62 boundaries searched again, about three times as long and from other seeds, 4 fell by 3 to 5% in energy and no other by over 1%. In 30, grains 1.7 times as thick changed the energy by 1.3% on average (at most 6.5%), and the excess volume by 0.03 Å (10% of its mean). Relaxing 13 again, with no symmetry and the program's own tolerances and test for saddles, left 12 within 0.5%, while one grain of the other transformed. On six, VASP's r²SCAN was within 3% of our DFT code's in the work of separation, and in the energy within 4%, or 0.003 J/m² for a twin of 0.02.", "doubts": ["Its work of separation is an upper bound, as a larger repeat or a further search may find a weaker cut."], "geometry": {"relation": "The upper grain is the lower one turned by 180° about the boundary's normal.", "disorientation_deg": 17, "lower_grain's_directions": {"x": "[1-10]", "y": "[11-4]"}, "r²SCAN_lattice_constants_A": [3.212, 3.212, 7.804], "in_series": ["symmetric tilt about [1-10], at 163° (the tilt angle, which is 0° on (001))", "twins by 180° about the boundary's normal"]}, "boundary_energy_J_m2": {"r²SCAN": 1.884, "PBEsol": 1.818, "RPBE": 1.646}, "work_of_separation_J_m2": {"r²SCAN": 3.3, "PBEsol": 3.64, "RPBE": 2.87}, "agreement": "The methods agree on the sign of the boundary's energy, and span 13% of r²SCAN's value. The methods agree on the sign of the work of separation, and span 23% of r²SCAN's value.", "r²SCAN_form": {"about": "A bond joins unlike atoms within 3.27 Å, so any between like atoms go uncounted. An atom is disturbed if its nearest shells, of twelve or more atoms, lie, as a root mean square, over a tenth of the shortest bond from their places in either grain. A hole's radius is the distance from its middle to the nearest nucleus. Counts are for one boundary.", "excess_volume_A3_per_A2": 0.21, "repeat_in_coincidence_cells": 1, "repeat's_area_A2": 71.6, "the_boundary's_plane_is": "no mirror or glide plane", "disturbed_atoms_per_nm2": 37.7, "net_bonds_missing_per_nm2": 9.8, "bonds_cut_in_separation_per_nm2": 18.1, "shortest_distances_A": {"bicrystal": {"Si–Si": 2.34, "Si–W": 2.41, "W–W": 2.96}, "bulk": {"Si–Si": 2.58, "Si–W": 2.61, "W–W": 3.21}}, "roomiest_hole's_radius_A": {"bicrystal": 2.07, "bulk": 1.74}}, "r²SCAN_sites": {"about": "The 12 most disturbed of the boundary's unlike sites, and then the bulk's.", "columns": ["element", "height_over_the_boundary_A", "in_each_repeat", "bonds", "shortest_bond_A", "mean_bond_A", "voronoi_volume_A3", "bader_charge_e"], "rows": [["W", -0.16, 1, 7, 2.42, 2.49, 13.9, 0.08], ["Si", 0.9, 1, 3, 2.41, 2.47, 13.1, -0.1], ["Si", -1.03, 1, 4, 2.58, 2.71, 16.5, -0.04], ["Si", -0.16, 1, 5, 2.49, 2.57, 13.5, -0.06], ["Si", 0.87, 1, 4, 2.45, 2.56, 13.1, -0.06], ["Si", -0.42, 1, 4, 2.58, 2.67, 15.3, -0.01], ["W", -1.36, 1, 10, 2.57, 2.68, 14.7, 0.21], ["W", -1.15, 1, 10, 2.43, 2.59, 12.9, -0.01], ["Si", -2.0, 1, 5, 2.43, 2.58, 14.0, -0.12], ["W", 0.95, 1, 10, 2.56, 2.61, 13.3, 0.1], ["W", -0.26, 1, 10, 2.58, 2.68, 14.8, 0.21], ["W", 1.45, 1, 9, 2.55, 2.62, 14.3, 0.17], ["W", "bulk", null, 10, 2.61, 2.61, 13.4, 0.1], ["Si", "bulk", null, 5, 2.61, 2.61, 13.4, -0.05]]}, "r²SCAN_other_forms": [{"repeat_in_coincidence_cells": 1, "boundary_energy_J_m2": 1.925, "excess_volume_A3_per_A2": 0.26}, {"repeat_in_coincidence_cells": 1, "boundary_energy_J_m2": 2.039, "excess_volume_A3_per_A2": 0.38}], "r²SCAN_structure": {"about": "The relaxed bicrystal, in Cartesian Å. One boundary lies at z = 13.13, and the other at about 0.", "cell": [[4.542, 0.0, 0.0], [2.271, 15.772, 0.0], [0.0, 0.0, 26.267]], "atoms": ["Si 2.76 7.45 0.87", "Si 5.15 8.70 0.90", "W 5.11 6.13 0.95", "Si 2.82 4.84 1.01", "Si 0.53 3.54 1.08", "W 2.82 2.32 1.45", "Si 0.47 1.03 1.67", "Si 5.20 15.46 1.93", "W 2.85 14.08 2.03", "Si 5.12 12.80 2.13", "Si 2.85 11.51 2.24", "W 5.08 10.31 2.68", "Si 2.81 9.06 2.81", "Si 5.09 7.68 3.10", "W 2.83 6.43 3.18", "Si 5.10 5.13 3.32", "Si 2.83 3.86 3.49", "W 0.55 2.57 3.70", "Si 2.82 1.31 3.88", "Si 2.83 15.74 4.07", "W 5.10 14.48 4.26", "Si 2.83 13.17 4.43", "Si 5.10 11.91 4.67", "W 2.83 10.61 4.87", "Si 5.11 9.35 5.07", "Si 2.83 8.03 5.23", "W 5.10 6.74 5.44", "Si 2.83 5.47 5.60", "Si 5.10 4.16 5.78", "W 2.83 2.89 5.94", "Si 0.56 1.61 6.12", "Si 2.83 0.29 6.30", "W 2.83 14.79 6.51", "Si 5.10 13.51 6.73", "Si 2.83 12.22 6.92", "W 5.10 10.94 7.10", "Si 2.83 9.68 7.30", "Si 5.10 8.35 7.48", "W 2.82 7.07 7.66", "Si 5.09 5.79 7.85", "Si 2.83 4.48 8.03", "W 0.56 3.21 8.19", "Si 2.83 1.94 8.37", "Si 0.56 0.63 8.55", "W 5.11 15.12 8.74", "Si 2.84 13.81 8.99", "Si 5.11 12.53 9.25", "W 2.83 11.24 9.32", "Si 5.10 10.02 9.55", "Si 2.82 8.71 9.68", "W 5.09 7.39 9.91", "Si 2.80 6.07 10.07", "Si 5.09 4.77 10.29", "W 2.83 3.54 10.47", "Si 0.56 2.26 10.67", "Si 2.84 0.98 10.72", "W 2.84 15.49 10.89", "Si 5.17 14.13 11.13", "W 5.11 11.63 11.78", "Si 2.86 10.39 11.83", "Si 5.05 9.05 11.87", "W 2.82 7.70 11.98", "Si 2.99 13.21 12.11", "Si 4.94 6.34 12.21", "Si 2.79 5.08 12.72", "W 0.56 3.81 12.87", "Si 2.78 2.46 12.95", "Si 0.57 1.13 12.97", "W 5.04 15.71 12.97", "Si 4.05 8.32 14.00", "Si 1.66 7.08 14.03", "W 1.70 9.64 14.09", "Si 3.99 10.94 14.14", "Si 6.29 12.23 14.21", "W 3.99 13.45 14.58", "Si 6.34 14.74 14.80", "Si 1.62 0.31 15.07", "W 3.96 1.69 15.17", "Si 1.70 2.97 15.26", "Si 3.96 4.26 15.37", "W 1.73 5.46 15.81", "Si 4.00 6.71 15.94", "Si 1.72 8.09 16.23", "W 3.99 9.34 16.32", "Si 1.71 10.64 16.46", "Si 3.99 11.92 16.62", "W 6.26 13.20 16.83", "Si 4.00 14.46 17.01", "Si 3.99 0.03 17.20", "W 1.71 1.30 17.40", "Si 3.98 2.61 17.56", "Si 1.71 3.86 17.81", "W 3.98 5.16 18.00", "Si 1.70 6.42 18.20", "Si 3.98 7.74 18.37", "W 1.72 9.04 18.57", "Si 3.99 10.31 18.74", "Si 1.72 11.61 18.92", "W 3.99 12.88 19.08", "Si 6.26 14.16 19.25", "Si 3.98 15.48 19.44", "W 3.98 0.98 19.65", "Si 1.71 2.26 19.86", "Si 3.98 3.56 20.05", "W 1.71 4.83 20.24", "Si 3.98 6.10 20.43", "Si 1.72 7.42 20.61", "W 3.99 8.70 20.79", "Si 1.72 9.98 20.99", "Si 3.99 11.29 21.16", "W 6.26 12.56 21.33", "Si 3.98 13.83 21.51", "Si 6.25 15.14 21.69", "W 1.71 0.66 21.88", "Si 3.97 1.96 22.12", "Si 1.70 3.25 22.38", "W 3.98 4.53 22.46", "Si 1.71 5.75 22.69", "Si 3.99 7.06 22.81", "W 1.73 8.38 23.04", "Si 4.01 9.70 23.21", "Si 1.72 11.01 23.43", "W 3.99 12.23 23.60", "Si 6.26 13.51 23.80", "Si 3.97 14.79 23.85", "W 3.97 0.29 24.03", "Si 1.64 1.65 24.27", "W 1.70 4.14 24.91", "Si 3.95 5.38 24.96", "Si 1.76 6.72 25.01", "W 3.99 8.07 25.12", "Si 3.83 2.56 25.24", "Si 1.88 9.44 25.35", "Si 4.02 10.69 25.85", "W 6.26 11.97 26.01", "Si 4.04 13.32 26.09", "Si 6.24 14.65 26.10", "W 1.77 0.06 26.11"]}, "run_times": ["search for the boundary's low forms, on the learned potential NEP89 (in LAMMPS) and the learned potential PET-MAD, 2 runs: 511 to 975 s each on 16 vCPUs (AMD EPYC, Intel Xeon).", "r²SCAN relaxation of the bulk, in our DFT code (3 atoms): 136 s on 16 vCPUs (AMD EPYC).", "r²SCAN relaxation of one form of the boundary, with single points of it and of the perfect crystal, in our DFT code, 3 runs (138 atoms): 204 to 271 s each on 32 vCPUs (AMD EPYC).", "r²SCAN single points of the bicrystal and the perfect crystal, in our DFT code, 3 runs (138 atoms): 587 to 788 s each on 32 vCPUs (AMD EPYC).", "search for the weakest cut, on the learned potential PET-MAD (138 atoms): 154 s on 16 vCPUs (AMD EPYC).", "r²SCAN relaxation and single point of the cleaved cell, in our DFT code, 2 runs (138 atoms): 1,002 to 1,315 s each on 32 vCPUs (AMD EPYC).", "PBEsol relaxation of the bulk, in our DFT code (3 atoms): 106 s on 16 vCPUs (AMD EPYC).", "PBEsol single points of the bicrystal and the perfect crystal, in our DFT code (138 atoms): 480 s on 32 vCPUs (AMD EPYC).", "PBEsol single point of the cleaved cell, in our DFT code (138 atoms): 367 s on 32 vCPUs (AMD EPYC).", "RPBE relaxation of the bulk, in our DFT code (3 atoms): 105 s on 16 vCPUs (AMD EPYC).", "RPBE single points of the bicrystal and the perfect crystal, in our DFT code (138 atoms): 313 s on 32 vCPUs (AMD EPYC).", "RPBE single point of the cleaved cell, in our DFT code (138 atoms): 750 s on 32 vCPUs (AMD EPYC)."]}